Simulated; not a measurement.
{"material": "F-43m GaN(110) on Pna2₁ BeSiN₂(010)", "family": "junctions of semiconductors and insulators", "design": {"substrate": "BeSiN2", "film": "GaN F-43m", "fit": 1}, "method": "One abrupt interface between two stoichiometric slabs in vacuum, at 0 K, with the film strained to the substrate. Indices are on the axes of each space group's standard setting. Each crystal was relaxed beforehand in r²SCAN+rVV10 in VASP. The learned potential PET-MAD ranked its faces and endings, and with D3 chose the arrangement, and but for magnetic metals and some other magnets set the film's thinning and inner displacements and each slab's far face, which DFT holds as they are. r²SCAN+rVV10 in our DFT code (PAW, 480 eV, dipole correction) relaxed up to 6 Å on each side of the interface, and the same atoms of each slab alone, for up to three pairs of endings. The values are those of the pair with the highest work of separation less the cost of its two cuts, which is the potential's less what the bare slabs gain in DFT. Band edges are those of the unstrained bulk crystals in HSE06, plus any spin–orbit shift from r²SCAN in VASP, lined up by the atoms' potentials in each slab's middle, and followed to the interface along any field there.", "check_against_measurements": {"summary": "The valence offsets were compared with published measurements on 103 pairs, whatever face was measured, and the conduction offsets on 40, many of them derived from measured gaps. They were 0.91 and 0.93 eV off (root mean square). Half of the valence offsets were within 0.38 eV, but 19 missed by over 1 eV, and the worst by 3.9 eV. Sorted afterwards, those with a face that is said to be made neutral by a partly filled plane, or with a warning of a field, did no better than predicting no change, and those with a gap of over 6 eV were about 1.2 eV off. The work and the dipole are unchecked. About a fifth of the library was added after this comparison: most of its magnets, ordered alloys and semimetals, every crystal of over 24 atoms, and those with Pr, Nd or a noble gas.", "properties": {"valence offset": {"bar": "missed, with a mean error in a change of 0.92 eV, against a bar of 0.35 and 1.76 for predicting no change", "least_change_taken_as_resolved": "0.95 eV"}, "conduction offset": {"bar": "missed, with a mean error in a change of 0.70 eV, against a bar of 0.35 and 1.42 for predicting no change", "least_change_taken_as_resolved": "0.95 eV"}}}, "known_limit": "Our DFT code often warns that a k-mesh, which is shifted off Γ, lacks the crystal's symmetry. For 107 bulk crystals with that warning, the HSE06 gaps were within 0.1 eV of VASP's. Its effect on the slabs is untested.", "warnings": ["Nothing tests how far the two crystals would react in time, or whether this interface could be grown. Other faces, endings or oxygen contents can give very different values."], "substrate": {"formula": "BeSiN2", "space_group": "Pna2_1", "lattice_lengths_A": [4.969, 5.739, 4.672], "face": "(010)", "cells_in_the_ending": 1, "outer_planes_before_relaxing": "BeSiN₂, BeSiN₂ at 1.5 Å, BeSiN₂ at 2.9 Å", "on_the_relaxed_bare_face": "each element's outermost atom lies at a depth of 0.0 Å for N, 0.2 Å for Be and 0.2 Å for Si", "hse06_gap_eV": 6.5, "r2scan_rvv10_gap_without_spin_orbit_coupling_eV": 5.76, "spin_orbit_coupling_included": false, "bare_ionisation_energy_eV": 7.64, "bare_electron_affinity_eV": 1.14}, "film": {"formula": "GaN", "space_group": "F-43m", "lattice_lengths_A": [4.497, 4.497, 4.497], "face": "(110)", "cells_in_the_ending": 1, "outer_planes_before_relaxing": "GaN, GaN at 1.6 Å", "on_the_relaxed_bare_face": "each element's outermost atom lies at a depth of 0.0 Å for N and 0.2 Å for Ga", "note": "The lattice lengths are the unstrained crystal's, and the bare levels the strained film's.", "hse06_gap_eV": 3.0, "r2scan_rvv10_gap_without_spin_orbit_coupling_eV": 2.14, "spin_orbit_coupling_included": true, "bare_ionisation_energy_eV": 6.71, "bare_electron_affinity_eV": 3.71}, "fit": "3 cells of GaN(110) on 2 of BeSiN₂(010), with [001] along [001], in 46.4 Å² and 168 atoms; the film is strained by +4.2% and +3.9% in the plane and −1.7% along its normal", "values": {"valence_offset_eV": 0.96, "conduction_offset_eV": -2.53, "work_of_separation_J_per_m2": 1.83, "shortest_distance_across_A": 1.8, "interface_dipole_eV": 0.03, "alignment": "straddling (type I), with the lower conduction edge in GaN and the higher valence edge in GaN"}, "standard_errors": {"work_of_separation_J_per_m2": 0.2, "valence_offset_eV": 0.11, "conduction_offset_eV": 0.11, "interface_dipole_eV": 0.06, "shortest_distance_across_A": 0.13}, "definitions": {"valence_offset_eV": "The film's valence edge less the substrate's.", "conduction_offset_eV": "The film's conduction edge less the substrate's.", "work_of_separation_J_per_m2": "The energy to part the interface into two relaxed slabs, with the film still strained.", "shortest_distance_across_A": "The shortest distance between an atom of the substrate and one of the film.", "interface_dipole_eV": "How far joining raises the film's levels against the substrate's, from where a common vacuum level puts them.", "standard_errors": "Rough allowances for tied endings, a field in a slab, charge in r²SCAN's bands or a semimetal's gap on the k-mesh. They aren't statistical, and leave out the method's own error."}, "search": ["the learned potential PET-MAD, with D3's dispersion, relaxed 32 placings of 2 pairs of endings, and has a work of separation of 1.85 J/m² for this one", "BeSiN₂ ends, before relaxing and in one cell of its face, in BeSiN₂, BeSiN₂ at 1.5 Å, BeSiN₂ at 2.9 Å", "GaN ends, before relaxing and in one cell of its face, in GaN, GaN at 1.6 Å"], "other_endings": ["in the same DFT with BeSiN₂ ending in another arrangement of the same planes, which ranks 0.35 J/m² behind: valence offset +1.18 eV, conduction offset −2.32 eV, dipole +0.15 eV and work of separation 1.43 J/m², with a bare ionisation energy of 7.73 eV for BeSiN₂ and N–N nearest across (its joined cell's furthest atom, of N, moved 1.65 Å; less sure, for a rearranged joined cell)", "another pair of endings ties with the first, in this ranking or in the potential's alone, so its values could have come first"], "bonding": "shortest distance across 1.80 Å (N–Si, the film's atom first); contacts within 1.17 times their covalent radii and 0.7 Å of both atoms' shortest: N–Si 4.3 per nm² at 1.80–1.84 Å, Ga–N 6.5 per nm² at 2.10–2.18 Å, Ga–Be 4.3 per nm² at 2.43–2.52 Å", "structure": {"cell_A": [[4.672, 0.0, 0.0], [0.0, 9.939, 0.0], [0.0, 0.0, 48.0]], "symbols": "N Si Be N N Be Si N N Si Be N N Be Si N N Si Be N N Be Si N N Si Be N N Be Si N N Si Be N N Be Si N N Si Be N N Be Si N N Si Be N N Be Si N N Si Be N N Be Si N N Si Be N N Be Si N N Si Be N N Be Si N N Si Be N N Be Si N N Si Be N N Be Si N Ga N Ga N Ga N Ga N Ga N Ga N Ga N Ga N Ga N Ga N Ga N Ga N Ga N Ga N Ga N Ga N Ga N Ga N Ga N Ga N Ga N Ga N Ga N Ga N Ga N Ga N Ga N Ga N Ga N Ga N Ga N Ga N Ga N Ga N Ga N Ga N", "substrate_atoms": 96, "positions_from_the_learned_potential_A": [[0.58, 2.9, 6.72], [2.19, 3.06, 6.95], [4.58, 4.34, 6.94], [2.97, 4.52, 6.78], [2.92, 2.04, 8.11], [0.0, 2.04, 8.06], [2.34, 0.42, 8.13], [0.59, 0.37, 8.16], [2.92, 4.59, 9.57], [0.0, 4.54, 9.6], [2.33, 2.91, 9.63], [0.57, 2.9, 9.61], [0.56, 0.42, 11.0], [2.34, 0.41, 11.02], [0.0, 2.06, 11.02], [2.93, 2.09, 11.03], [0.59, 2.88, 12.43], [2.34, 2.91, 12.45], [0.0, 4.56, 12.45], [2.9, 4.55, 12.47], [2.9, 2.06, 13.87], [0.0, 2.07, 13.88], [2.34, 0.42, 13.89], [0.59, 0.39, 13.9], [2.93, 4.58, 15.3], [0.0, 4.55, 15.32], [2.34, 2.89, 15.32], [0.56, 2.91, 15.34], [0.56, 0.42, 16.74], [2.34, 0.41, 16.75], [0.0, 2.06, 16.75], [2.93, 2.09, 16.77], [0.59, 2.88, 18.18], [2.33, 2.91, 18.18], [0.01, 4.56, 18.15], [2.91, 4.54, 18.18], [2.89, 2.07, 19.62], [4.67, 2.06, 19.63], [2.33, 0.42, 19.56], [0.58, 0.36, 19.6], [2.96, 4.63, 20.99], [0.03, 4.55, 20.95], [2.31, 2.93, 21.12], [0.54, 2.95, 21.07], [0.64, 0.65, 22.27], [2.23, 0.69, 22.04], [4.61, 2.19, 22.55], [2.91, 2.05, 22.58], [0.58, 7.86, 6.72], [2.19, 8.02, 6.95], [4.58, 9.31, 6.94], [2.97, 9.49, 6.78], [2.92, 7.01, 8.11], [0.0, 7.01, 8.06], [2.34, 5.39, 8.13], [0.59, 5.34, 8.16], [2.92, 9.55, 9.57], [0.0, 9.51, 9.6], [2.33, 7.87, 9.63], [0.57, 7.87, 9.61], [0.56, 5.39, 11.0], [2.34, 5.38, 11.02], [0.0, 7.03, 11.02], [2.93, 7.06, 11.03], [0.59, 7.85, 12.43], [2.34, 7.88, 12.45], [0.0, 9.53, 12.45], [2.9, 9.52, 12.47], [2.9, 7.03, 13.87], [0.0, 7.04, 13.88], [2.34, 5.39, 13.89], [0.59, 5.36, 13.9], [2.93, 9.55, 15.3], [0.0, 9.52, 15.32], [2.34, 7.86, 15.32], [0.56, 7.88, 15.34], [0.56, 5.39, 16.74], [2.34, 5.38, 16.75], [0.0, 7.03, 16.75], [2.93, 7.06, 16.77], [0.59, 7.85, 18.19], [2.34, 7.89, 18.18], [0.0, 9.53, 18.17], [2.91, 9.52, 18.18], [2.9, 7.06, 19.62], [4.67, 7.06, 19.64], [2.35, 5.42, 19.54], [0.6, 5.39, 19.57], [2.93, 9.56, 21.01], [0.0, 9.55, 21.09], [2.33, 7.93, 21.14], [0.57, 7.91, 21.27], [0.73, 5.38, 22.28], [2.31, 5.73, 22.03], [4.65, 6.92, 22.64], [2.93, 7.11, 22.62], [3.92, 6.49, 41.08], [3.08, 8.14, 41.28], [1.8, 4.83, 39.82], [0.7, 6.49, 39.79], [4.15, 6.49, 38.18], [3.0, 4.83, 38.21], [1.82, 4.83, 36.65], [0.68, 6.49, 36.65], [4.16, 6.49, 35.09], [3.02, 4.83, 35.09], [1.82, 8.14, 33.52], [0.68, 6.49, 33.52], [4.16, 6.49, 31.96], [3.02, 8.14, 31.96], [1.82, 4.83, 30.4], [0.68, 6.49, 30.4], [4.15, 6.48, 28.85], [3.01, 4.83, 28.79], [1.8, 4.83, 27.25], [0.67, 6.46, 27.28], [4.08, 6.52, 25.78], [2.91, 4.82, 25.53], [1.37, 4.83, 24.16], [0.6, 6.74, 24.29], [3.92, 9.8, 41.08], [3.08, 1.52, 41.28], [1.8, 8.15, 39.82], [0.7, 9.8, 39.79], [4.15, 9.8, 38.18], [3.0, 8.14, 38.21], [1.82, 8.14, 36.65], [0.68, 9.8, 36.65], [4.16, 9.8, 35.09], [3.02, 8.14, 35.09], [1.82, 1.52, 33.52], [0.68, 9.8, 33.52], [4.16, 9.8, 31.96], [3.02, 1.52, 31.96], [1.82, 8.14, 30.4], [0.68, 9.8, 30.4], [4.14, 9.8, 28.87], [3.02, 8.13, 28.85], [1.82, 8.16, 27.32], [0.7, 9.81, 27.36], [4.26, 9.78, 25.75], [3.09, 8.16, 25.81], [1.98, 8.1, 24.26], [1.06, 9.75, 24.5], [3.92, 3.18, 41.08], [3.08, 4.83, 41.28], [1.8, 1.52, 39.82], [0.7, 3.18, 39.79], [4.15, 3.18, 38.18], [3.0, 1.52, 38.21], [1.82, 1.52, 36.65], [0.68, 3.18, 36.65], [4.16, 3.18, 35.09], [3.02, 1.52, 35.09], [1.82, 4.83, 33.52], [0.68, 3.18, 33.52], [4.16, 3.18, 31.96], [3.02, 4.83, 31.96], [1.82, 1.52, 30.4], [0.68, 3.18, 30.4], [4.16, 3.18, 28.83], [3.02, 1.53, 28.85], [1.83, 1.5, 27.32], [0.67, 3.19, 27.22], [4.1, 3.15, 25.69], [3.11, 1.5, 25.8], [1.94, 1.53, 24.31], [0.57, 2.98, 24.07]], "relaxed_positions_A": [[0.58, 2.9, 6.72], [2.19, 3.06, 6.95], [4.58, 4.34, 6.94], [2.97, 4.52, 6.78], [2.92, 2.04, 8.11], [0.0, 2.04, 8.06], [2.34, 0.42, 8.13], [0.59, 0.37, 8.16], [2.92, 4.59, 9.57], [0.0, 4.54, 9.6], [2.33, 2.91, 9.63], [0.57, 2.9, 9.61], [0.56, 0.42, 11.0], [2.34, 0.41, 11.02], [0.0, 2.06, 11.02], [2.93, 2.09, 11.03], [0.59, 2.88, 12.43], [2.34, 2.91, 12.45], [0.0, 4.56, 12.45], [2.9, 4.55, 12.47], [2.9, 2.06, 13.87], [0.0, 2.07, 13.88], [2.34, 0.42, 13.89], [0.59, 0.39, 13.9], [2.93, 4.58, 15.3], [0.0, 4.55, 15.32], [2.34, 2.89, 15.32], [0.56, 2.91, 15.34], [0.56, 0.42, 16.74], [2.34, 0.41, 16.75], [0.0, 2.06, 16.75], [2.93, 2.09, 16.77], [0.59, 2.88, 18.18], [2.34, 2.9, 18.2], [0.01, 4.56, 18.16], [2.91, 4.54, 18.19], [2.89, 2.07, 19.63], [4.67, 2.06, 19.65], [2.32, 0.42, 19.58], [0.58, 0.35, 19.6], [2.96, 4.64, 21.02], [0.03, 4.56, 20.98], [2.3, 2.93, 21.17], [0.54, 2.96, 21.09], [0.63, 0.67, 22.25], [2.22, 0.68, 22.08], [4.6, 2.18, 22.57], [2.89, 2.06, 22.62], [0.58, 7.86, 6.72], [2.19, 8.02, 6.95], [4.58, 9.31, 6.94], [2.97, 9.49, 6.78], [2.92, 7.01, 8.11], [0.0, 7.01, 8.06], [2.34, 5.39, 8.13], [0.59, 5.34, 8.16], [2.92, 9.55, 9.57], [0.0, 9.51, 9.6], [2.33, 7.87, 9.63], [0.57, 7.87, 9.61], [0.56, 5.39, 11.0], [2.34, 5.38, 11.02], [0.0, 7.03, 11.02], [2.93, 7.06, 11.03], [0.59, 7.85, 12.43], [2.34, 7.88, 12.45], [0.0, 9.53, 12.45], [2.9, 9.52, 12.47], [2.9, 7.03, 13.87], [0.0, 7.04, 13.88], [2.34, 5.39, 13.89], [0.59, 5.36, 13.9], [2.93, 9.55, 15.3], [0.0, 9.52, 15.32], [2.34, 7.86, 15.32], [0.56, 7.88, 15.34], [0.56, 5.39, 16.74], [2.34, 5.38, 16.75], [0.0, 7.03, 16.75], [2.93, 7.06, 16.77], [0.59, 7.85, 18.19], [2.34, 7.88, 18.2], [0.0, 9.52, 18.18], [2.91, 9.52, 18.18], [2.91, 7.06, 19.63], [4.68, 7.06, 19.67], [2.35, 5.42, 19.57], [0.6, 5.39, 19.58], [2.92, 9.55, 21.02], [0.0, 9.56, 21.11], [2.33, 7.94, 21.19], [0.57, 7.91, 21.29], [0.73, 5.39, 22.31], [2.31, 5.73, 22.08], [4.65, 6.92, 22.7], [2.94, 7.11, 22.67], [3.91, 6.45, 41.16], [3.07, 8.1, 41.36], [1.79, 4.79, 39.9], [0.69, 6.45, 39.86], [4.14, 6.45, 38.26], [3.0, 4.79, 38.28], [1.81, 4.79, 36.72], [0.67, 6.45, 36.72], [4.15, 6.45, 35.16], [3.01, 4.79, 35.16], [1.81, 8.1, 33.6], [0.67, 6.45, 33.6], [4.15, 6.45, 32.03], [3.01, 8.1, 32.03], [1.81, 4.79, 30.47], [0.67, 6.45, 30.47], [4.15, 6.44, 28.92], [3.01, 4.78, 28.87], [1.8, 4.78, 27.31], [0.68, 6.42, 27.36], [4.09, 6.47, 25.85], [2.9, 4.77, 25.6], [1.36, 4.79, 24.22], [0.6, 6.69, 24.37], [3.91, 9.76, 41.16], [3.07, 1.48, 41.36], [1.79, 8.1, 39.9], [0.69, 9.76, 39.86], [4.14, 9.76, 38.26], [3.0, 8.1, 38.28], [1.81, 8.1, 36.72], [0.67, 9.76, 36.72], [4.15, 9.76, 35.16], [3.01, 8.1, 35.16], [1.81, 1.48, 33.6], [0.67, 9.76, 33.6], [4.15, 9.76, 32.03], [3.01, 1.48, 32.03], [1.81, 8.1, 30.47], [0.67, 9.76, 30.47], [4.13, 9.76, 28.95], [3.01, 8.09, 28.94], [1.81, 8.13, 27.39], [0.69, 9.76, 27.47], [4.28, 9.72, 25.82], [3.1, 8.1, 25.92], [1.97, 8.07, 24.37], [1.05, 9.69, 24.61], [3.91, 3.13, 41.16], [3.07, 4.79, 41.36], [1.79, 1.48, 39.9], [0.69, 3.13, 39.86], [4.14, 3.13, 38.26], [3.0, 1.48, 38.28], [1.81, 1.48, 36.72], [0.67, 3.13, 36.72], [4.15, 3.13, 35.16], [3.01, 1.48, 35.16], [1.81, 4.79, 33.6], [0.67, 3.13, 33.6], [4.15, 3.13, 32.03], [3.01, 4.79, 32.03], [1.81, 1.48, 30.47], [0.67, 3.13, 30.47], [4.16, 3.13, 28.89], [3.01, 1.49, 28.93], [1.82, 1.45, 27.37], [0.66, 3.14, 27.29], [4.09, 3.1, 25.74], [3.1, 1.46, 25.86], [1.9, 1.44, 24.36], [0.57, 2.95, 24.12]], "largest_force_eV_per_A": 0.063}, "run_times": ["structure search with the learned potential PET-MAD and D3 (168 atoms): 602 s on 16 vCPUs (AMD EPYC).", "r²SCAN+rVV10 potentials and edges of a bulk crystal in our DFT code, 2 runs (2 to 16 atoms): 6 s each on 16 vCPUs (AMD EPYC).", "HSE06 band edges of a bulk crystal in our DFT code, 2 runs (2 to 16 atoms): 4 to 7 s each on 16 vCPUs (AMD EPYC).", "r²SCAN+rVV10 relaxation of a slab in our DFT code, 6 runs (72 to 168 atoms): 45 to 898 s each on 16 vCPUs (AMD EPYC, Intel Xeon).", "r²SCAN+rVV10 single point of a slab in our DFT code, 5 runs (72 to 168 atoms): 26 to 120 s each on 16 vCPUs (AMD EPYC)."]}